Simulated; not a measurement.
{"subject": "Diffusion of Al along the coincidence interface of Mo(110) with β-Si3N4(0001)", "series": ["Solutes and the host's own atoms diffusing along the coincidence interface of Mo(110) with β-Si3N4(0001), in which the moving element changes", "Diffusion of Al along interfaces of Mo (bcc), in which the liner or cap changes"], "method": "Plane-wave PAW r²SCAN, at a cutoff of 510 eV, with no spin–orbit coupling, zero-point energy, tunnelling or entropy. The periodic cell has 202 sites and one defect, 7.7 Å from its images. Its size is fixed, as are the atoms at its second interface, 13.0 Å away through the Mo and 12.1 Å on the other side. The perfect crystal's cell has 128 sites, and meshes that are about as dense. A learned potential proposed the defect's forms and the hops between them, some of several atoms at once, from 4.5 Å into the Mo, where heights are negative, to 1.0 Å beyond the interface. The guest wasn't tried on the sites of the Si3N4 or inside that, where it may lie lower. An optimiser of ours then relaxed on r²SCAN's forces the forms that might be lowest, and the forms and saddles of the lowest routes, aiming at 0.03 eV/Å, on 3 k-points and with a Gaussian smearing of 0.25 eV. Those runs had no spin. It passed by those of the host's hops that the potential, corrected by the case's DFT results, put about 0.3 eV or more under their route's top. For some lesser hop it found only a path that stays under the route's top, and no saddle. Hops in which atoms pass from site to site in a ring round the cell were left out. Each relaxed hop was traced from end to end, in steps that move no atom by more than about 1 Å, so a short one may have no points but its ends and its top. No frequencies were calculated. Each energy is a single point on 24 k-points, with a search for lower electronic states, extrapolated from a smearing of 0.15 eV. There the program solves a few k-points and interpolates to the rest, and the search's trials take a coarser mesh. The other methods are such single points on r²SCAN's deciding structures, on 24 k-points, scaled to their own volume of Mo: PBEsol (480 eV, lengths × 0.9932) and RPBE (480 eV, lengths × 1.008). Lengths, charges and moments are r²SCAN's. A route is a chain of hops that carries Al on without end, at least partly along the named direction, and its migration barrier is its highest point over that defect's lowest form. A guest and its vacancy or extra atom travel together, within about half the cell's width, so routes on which they part are left out. Each activation energy counts from the lowest state in its own cell, so where the interface binds the mover it can have a higher one than the crystal and still carry more. An activation energy adds the cost of forming that defect from the lowest state of Al in the same cell, with the host's atoms taken from or given to the perfect crystal.", "known_errors": "In random cases without a gap, a second search, twice as hard and on another potential, changed the easiest direction's value by 0.03 eV on average (2% of the mean value), and by over 0.1 eV in 4 of 32, and the other direction's by 0.02 eV on average (1% of the mean value), and by over 0.1 eV in 3 of 32. In tests, mostly of metals' grain boundaries, a new search in a cell of about twice the area changed the easiest direction's value by 0.15 eV on average (8% of the mean value), and by over 0.1 eV in 7 of 12, and the other direction's by 0.13 eV on average (6% of the mean value), and by over 0.1 eV in 3 of 11. One ordered boundary or interface at 0 K isn't a real one, which is more disordered and has many routes.", "lab_check": "This sort missed its lab check, of activation energies along wires' interfaces. Differences between liners or caps were off by 0.39 eV, or 128% of their measured size. Real liners and caps are often amorphous, and ours are crystals.", "clean_interface": {"method": "r²SCAN", "surface_cells_of_wire_and_partner": [15, 2], "angle_between_their_shortest_lattice_vectors_deg": 19.5, "wire_strain_percent": 0, "partner_principal_strains_percent": [3.6, 1.5], "wire_thickness_A": 13.0, "partner_thickness_A": 12.1, "wire_atoms_in_a_full_layer": 15, "wire_atoms_added_at_the_interface": 0, "wires_outer_layers": [{"atoms": 15, "spacing_from_the_partners_first_layer_A": 1.93}], "pairs_across_the_interface": {"Mo-N": {"shortest_A": 2.11, "within_2.7_A": {"pairs_per_nm2": 15.2, "mean_A": 2.3}}, "Mo-Si": {"shortest_A": 2.39, "within_3.18_A": {"pairs_per_nm2": 18.0, "mean_A": 2.68}}}, "work_of_parting_one_layer_within_the_wire_J_m2": 5.85, "found_by": "learned potentials' searches over translations and the number of the wire's atoms, with the lowest forms relaxed in r²SCAN. The orientation and termination were chosen, and the interface was kept sharp."}, "in_the_perfect_crystal": [{"defect": "Al on a site", "searched": {"PET-MAD": {"starts": 5, "forms": 1}, "r²SCAN": {"forms": 1}}, "forms": [{"form": "A", "Al": {"neighbours_A": {"Mo": [2.76, 2.76, 2.76, 2.76, 2.76, 2.76, 2.76, 2.76, 3.11, 3.11, 3.11, 3.11, 3.11, 3.11]}, "next_atom_beyond_those_A": 4.46, "Voronoi_volume_A3": 15.9, "from_the_nearest_Mo_site_A": 0.0, "Bader_charge_e": 1.03}, "over_the_lowest_form_eV": {"r²SCAN": 0.0}}], "lowest_form_over_the_lowest_state_of_Al_here_eV": {"r²SCAN": 0.0, "PBEsol": 0.0, "RPBE": 0.0}}, {"defect": "Al in place of Mo, with one Mo vacancy", "searched": {"PET-MAD": {"starts": 25, "forms": 7, "paths": 24}, "r²SCAN": {"forms": 8, "paths": 5, "further_tops_looked_at": 4}}, "forms": [{"form": "A", "Al": {"neighbours_A": {"Mo": [2.73, 2.73, 2.73, 2.78, 2.78, 2.78, 2.86, 3.03, 3.03, 3.03, 3.18, 3.18, 3.18]}, "next_atom_beyond_those_A": 4.33, "Voronoi_volume_A3": 17.6, "from_the_nearest_Mo_site_A": 0.13, "Bader_charge_e": 0.94}, "emptiest_Mo_site_before_it_was_emptied": {"neighbours_A": {"Mo": [2.73, 2.73, 2.73, 2.73, 2.73, 2.73, 2.73, 2.73, 3.15, 3.15, 3.15, 3.15, 3.15, 3.15]}, "next_atom_beyond_those_A": 4.46, "Voronoi_volume_A3": 15.6}, "nearest_atom_to_that_site_now_A": 2.6, "Al_to_that_A": 2.6, "over_the_lowest_form_eV": {"r²SCAN": 0.0}}, {"form": "B", "Al": {"neighbours_A": {"Mo": [2.76, 2.76, 2.76, 2.76, 2.76, 2.76, 2.76, 2.77, 3.11, 3.11, 3.11, 3.11, 3.11, 3.11]}, "next_atom_beyond_those_A": 4.46, "Voronoi_volume_A3": 15.9, "from_the_nearest_Mo_site_A": 0.01, "Bader_charge_e": 1.02}, "emptiest_Mo_site_before_it_was_emptied": {"neighbours_A": {"Mo": [2.73, 2.73, 2.73, 2.73, 2.73, 2.73, 2.73, 2.73, 3.15, 3.15, 3.15, 3.15, 3.15, 3.15]}, "next_atom_beyond_those_A": 4.46, "Voronoi_volume_A3": 15.6}, "nearest_atom_to_that_site_now_A": 2.7, "Al_to_that_A": 5.22, "over_the_lowest_form_eV": {"r²SCAN": 0.08}}, {"form": "C", "Al": {"neighbours_A": {"Mo": [2.76, 2.76, 2.76, 2.76, 2.76, 2.76, 2.76, 2.76, 3.1, 3.1, 3.1, 3.1, 3.11]}, "next_atom_beyond_those_A": 4.44, "Voronoi_volume_A3": 16.2, "from_the_nearest_Mo_site_A": 0.0, "Bader_charge_e": 0.92}, "emptiest_Mo_site_before_it_was_emptied": {"neighbours_A": {"Mo": [2.73, 2.73, 2.73, 2.73, 2.73, 2.73, 2.73, 2.73, 3.15, 3.15, 3.15, 3.15, 3.15, 3.15]}, "next_atom_beyond_those_A": 4.46, "Voronoi_volume_A3": 15.6}, "nearest_atom_to_that_site_now_A": 2.71, "Al_to_that_A": 3.15, "over_the_lowest_form_eV": {"r²SCAN": 0.32}}], "lowest_form_over_the_lowest_state_of_Al_here_eV": {"r²SCAN": 2.97, "PBEsol": 2.9, "RPBE": 2.68}, "main_hops": [{"hop": 1, "between_forms": ["A", "A"], "atoms_that_move_A": [["Al", 2.47]], "Al_at_the_top": {"neighbours_A": {"Mo": [2.66, 2.66, 2.66, 2.66, 2.66, 2.66]}, "next_atom_beyond_those_A": 3.39, "Voronoi_volume_A3": 19.4, "Bader_charge_e": 1.1}, "top_over_its_two_ends_eV": {"r²SCAN": [0.77, 0.77]}, "top_over_the_lowest_form_eV": {"r²SCAN": 0.77}}, {"hop": 2, "between_forms": ["A", "C"], "atoms_that_move_A": [["Mo", 2.68]], "Mo_at_the_top": {"neighbours_A": {"Mo": [2.64, 2.65, 2.66, 2.69, 2.69], "Al": [2.7]}, "next_atom_beyond_those_A": 3.28, "Voronoi_volume_A3": 19.2, "Bader_charge_e": -0.08}, "top_over_its_two_ends_eV": {"r²SCAN": [1.48, 1.16]}, "top_over_the_lowest_form_eV": {"r²SCAN": 1.48}}], "lowest_route_in_any_direction": {"hops_in_a_repeat": 5, "repeat_A": 2.74, "highest_hop": 2, "migration_barrier_eV": {"r²SCAN": 1.48, "PBEsol": 1.38, "RPBE": 1.31}}}, {"defect": "Al as an interstitial, or on a site beside an interstitial Mo atom", "not_calculated": "The learned potential put this defect's forms, and any routes that it found, over 1 eV above another's."}], "at_the_interface": [{"defect": "Al on a site", "searched": {"PET-MAD": {"starts": 46, "forms": 30}, "r²SCAN": {"forms": 4}}, "forms": [{"form": "A", "Al": {"height_A": -1.09, "neighbours_A": {"Mo": [2.63, 2.7, 2.7, 2.72, 2.75, 2.82, 3.03, 3.07, 3.13, 3.14], "N": [3.04], "Si": [3.29]}, "next_atom_beyond_those_A": 3.47, "Voronoi_volume_A3": 17.7, "from_the_nearest_Mo_site_A": 0.2, "Bader_charge_e": 0.98}, "over_the_lowest_form_eV": {"r²SCAN": 0.0}}], "lowest_form_over_the_lowest_state_of_Al_here_eV": {"r²SCAN": 0.0, "PBEsol": 0.0, "RPBE": 0.0}}, {"defect": "Al in place of Mo, with one Mo vacancy", "searched": {"PET-MAD": {"starts": 330, "forms": 324, "paths": 595}, "r²SCAN": {"forms": 31, "paths": 16, "further_tops_looked_at": 14}}, "forms": [{"form": "A", "Al": {"height_A": -1.18, "neighbours_A": {"Si": [2.44], "Mo": [2.56, 2.68, 2.69, 2.78, 2.82, 2.9, 2.95, 3.05, 3.18], "N": [2.89]}, "next_atom_beyond_those_A": 3.66, "Voronoi_volume_A3": 17.9, "from_the_nearest_Mo_site_A": 0.27, "Bader_charge_e": 1.28}, "emptiest_Mo_site_before_it_was_emptied": {"height_A": -0.93, "neighbours_A": {"Mo": [2.62, 2.67, 2.67, 2.76, 2.79, 2.79], "N": [2.64]}, "next_atom_beyond_those_A": 3.09, "Voronoi_volume_A3": 16.9}, "nearest_atom_to_that_site_now_A": 2.55, "Al_to_that_A": 2.55, "over_the_lowest_form_eV": {"r²SCAN": 0.0}}, {"form": "B", "Al": {"height_A": -0.83, "neighbours_A": {"N": [2.04]}, "next_atom_beyond_those_A": 2.7, "Voronoi_volume_A3": 16.9, "from_the_nearest_Mo_site_A": 0.06, "Bader_charge_e": 1.25}, "emptiest_Mo_site_before_it_was_emptied": {"height_A": -0.87, "neighbours_A": {"N": [2.23, 2.56], "Si": [2.61, 2.66], "Mo": [2.72, 2.78, 2.8, 2.81, 2.84, 2.94]}, "next_atom_beyond_those_A": 3.13, "Voronoi_volume_A3": 14.8}, "nearest_atom_to_that_site_now_A": 2.1, "Al_to_that_A": 2.79, "over_the_lowest_form_eV": {"r²SCAN": 0.06}}, {"form": "C", "Al": {"height_A": -0.92, "neighbours_A": {"N": [2.01]}, "next_atom_beyond_those_A": 2.67, "Voronoi_volume_A3": 17.8, "from_the_nearest_Mo_site_A": 0.19, "Bader_charge_e": 1.21}, "emptiest_Mo_site_before_it_was_emptied": {"height_A": -0.91, "neighbours_A": {"N": [2.32], "Mo": [2.66, 2.7, 2.71, 2.71, 2.72, 2.83, 3.06], "Si": [2.79]}, "next_atom_beyond_those_A": 3.14, "Voronoi_volume_A3": 15.6}, "nearest_atom_to_that_site_now_A": 2.51, "Al_to_that_A": 2.81, "over_the_lowest_form_eV": {"r²SCAN": 0.93}}, {"form": "D", "Al": {"height_A": -0.99, "neighbours_A": {"N": [2.08]}, "next_atom_beyond_those_A": 2.62, "Voronoi_volume_A3": 16.0, "from_the_nearest_Mo_site_A": 0.13, "Bader_charge_e": 1.25}, "emptiest_Mo_site_before_it_was_emptied": {"height_A": -0.99, "neighbours_A": {"N": [2.23], "Si": [2.42], "Mo": [2.65, 2.67, 2.67, 2.7, 2.76, 2.8]}, "next_atom_beyond_those_A": 3.11, "Voronoi_volume_A3": 15.1}, "nearest_atom_to_that_site_now_A": 2.09, "Al_to_that_A": 2.69, "over_the_lowest_form_eV": {"r²SCAN": 0.93}}, {"form": "E", "Al": {"height_A": -0.83, "neighbours_A": {"N": [2.02]}, "next_atom_beyond_those_A": 2.6, "Voronoi_volume_A3": 17.2, "from_the_nearest_Mo_site_A": 0.17, "Bader_charge_e": 1.32}, "emptiest_Mo_site_before_it_was_emptied": {"height_A": -1.04, "neighbours_A": {"N": [2.29], "Mo": [2.62, 2.62, 2.7, 2.71, 2.8, 2.94, 2.98, 3.04], "Si": [2.67, 2.74]}, "next_atom_beyond_those_A": 3.2, "Voronoi_volume_A3": 15.0}, "nearest_atom_to_that_site_now_A": 2.19, "Al_to_that_A": 2.82, "over_the_lowest_form_eV": {"r²SCAN": 1.24}}, {"form": "F", "Al": {"height_A": -0.81, "neighbours_A": {"N": [2.01]}, "next_atom_beyond_those_A": 2.72, "Voronoi_volume_A3": 16.1, "from_the_nearest_Mo_site_A": 0.1, "Bader_charge_e": 1.15}, "emptiest_Mo_site_before_it_was_emptied": {"height_A": -3.22, "neighbours_A": {"Mo": [2.62, 2.65, 2.68, 2.71, 2.71, 2.72, 2.75, 2.8, 3.1, 3.11, 3.13, 3.15, 3.23, 3.25]}, "next_atom_beyond_those_A": 4.3, "Voronoi_volume_A3": 15.3}, "nearest_atom_to_that_site_now_A": 2.43, "Al_to_that_A": 3.27, "over_the_lowest_form_eV": {"r²SCAN": 2.11}}], "lowest_form_over_the_lowest_state_of_Al_here_eV": {"r²SCAN": 0.95, "PBEsol": 1.1, "RPBE": 0.79}, "main_hops": [{"hop": 1, "between_forms": ["D", "E"], "atoms_that_move_A": [["Al", 2.71]], "Al_at_the_top": {"height_A": -1.02, "neighbours_A": {"Si": [2.49], "Mo": [2.57, 2.62, 2.65, 2.74], "N": [2.65]}, "next_atom_beyond_those_A": 3.32, "Voronoi_volume_A3": 19.8, "Bader_charge_e": 1.29}, "top_over_its_two_ends_eV": {"r²SCAN": [1.18, 0.88]}, "top_over_the_lowest_form_eV": {"r²SCAN": 2.12}}, {"hop": 2, "between_forms": ["one that isn't listed", "E"], "atoms_that_move_A": [["Mo", 2.99]], "Mo_at_the_top": {"height_A": -1.26, "neighbours_A": {"N": [2.33], "Si": [2.42], "Mo": [2.45, 2.53, 2.68], "Al": [2.73]}, "next_atom_beyond_those_A": 3.02, "Voronoi_volume_A3": 17.3, "Bader_charge_e": 0.05}, "top_over_the_lowest_form_eV": {"r²SCAN": 2.73}}, {"hop": 3, "between_forms": ["F", "C"], "atoms_that_move_A": [["Mo", 2.78]], "Mo_at_the_top": {"height_A": -1.71, "neighbours_A": {"Mo": [2.61, 2.62, 2.62, 2.71, 2.81, 2.96, 3.12], "Al": [2.71], "N": [3.02]}, "next_atom_beyond_those_A": 3.68, "Voronoi_volume_A3": 18.9, "Bader_charge_e": -0.03}, "top_over_its_two_ends_eV": {"r²SCAN": [0.66, 1.84]}, "top_over_the_lowest_form_eV": {"r²SCAN": 2.77}}], "lowest_route_along_[-111]": {"hops_in_a_repeat": 24, "repeat_A": {"[-111]": 13.64, "[1-12]": 7.72}, "highest_hop": 3, "migration_barrier_eV": {"r²SCAN": 2.77, "PBEsol": 2.8, "RPBE": 2.61}}, "lowest_route_along_[1-12]": {"hops_in_a_repeat": 24, "repeat_A": {"[-111]": 13.64, "[1-12]": 7.72}, "highest_hop": 3, "migration_barrier_eV": {"r²SCAN": 2.77, "PBEsol": 2.8, "RPBE": 2.61}}}, {"defect": "Al as an interstitial, or on a site beside an interstitial Mo atom", "searched": {"PET-MAD": {"starts": 313, "paths": 855}, "r²SCAN": {"paths": 12, "further_tops_looked_at": 20}}, "main_hops": [{"hop": 1, "between_forms": ["D", "C"], "atoms_that_move_A": [["Al", 3.36]], "Al_at_the_top": {"height_A": 0.33, "neighbours_A": {"N": [1.74]}, "next_atom_beyond_those_A": 2.27, "Voronoi_volume_A3": 14.0, "Bader_charge_e": 1.83}, "top_over_its_two_ends_eV": {"r²SCAN": [1.69, 2.15]}, "top_over_the_lowest_form_eV": {"r²SCAN": 2.76}}, {"hop": 2, "between_forms": ["E", "F"], "atoms_that_move_A": [["Al", 4.28]], "Al_at_the_top": {"height_A": 0.5, "neighbours_A": {"N": [1.89]}, "next_atom_beyond_those_A": 2.33, "Voronoi_volume_A3": 13.1, "Bader_charge_e": 1.89}}], "lowest_route_along_[-111]": {"hops_in_a_repeat": 9, "repeat_A": {"[-111]": 13.64, "[1-12]": 7.72}, "highest_hop": 2}, "lowest_route_along_[1-12]": {"hops_in_a_repeat": 8, "repeat_A": {"[-111]": 0.0, "[1-12]": 7.72}, "highest_hop": 1, "migration_barrier_eV": {"r²SCAN": 2.76, "PBEsol": 2.97, "RPBE": 2.45}}}], "no_result": "These searches give no activation energy along the interface, since its energies there include the clean cell's own gain.", "run_times": ["search for forms and paths on the learned potential PET-MAD, 30 runs (127 to 203 atoms): 2 to 2,615 s each on 8 vCPUs (AMD EPYC, Intel Xeon).", "search for forms and paths on the learned potential PET-MAD, 2 runs (201 to 203 atoms): 7,265 to 8,971 s each on 16 vCPUs (AMD EPYC, Intel Xeon).", "r²SCAN relaxations of forms, paths and saddles in the DFT code, 120 runs (127 to 203 atoms): 211 to 7,253 s each on 8 vCPUs (AMD EPYC, AMD EPYC 9755, Intel Xeon, Intel Xeon 6975P-C).", "r²SCAN single point, with a search for lower electronic states, in the DFT code, 24 runs (127 to 203 atoms): 35 to 71 s each on one H100.", "PBEsol stresses of the perfect crystal, for its lattice, in the DFT code (1 atoms): 5 s on 16 vCPUs (AMD EPYC).", "PBEsol single point, with a search for lower electronic states, in the DFT code, 11 runs (127 to 203 atoms): 25 to 37 s each on one H100.", "RPBE stresses of the perfect crystal, for its lattice, in the DFT code (1 atoms): 4 s on 16 vCPUs (AMD EPYC).", "RPBE single point, with a search for lower electronic states, in the DFT code, 11 runs (127 to 203 atoms): 21 to 37 s each on one H100.", "r²SCAN single point, with a search for lower electronic states, in the DFT code (202 atoms): 45 s on one H200.", "PBEsol single point, with a search for lower electronic states, in the DFT code (202 atoms): 24 s on one H200.", "RPBE single point, with a search for lower electronic states, in the DFT code (202 atoms): 27 s on one H200.", "r²SCAN single point, with a search for lower electronic states, in the DFT code (128 atoms): 387 s on 16 vCPUs (AMD EPYC).", "PBEsol single point, with a search for lower electronic states, in the DFT code (128 atoms): 217 s on 16 vCPUs (AMD EPYC).", "RPBE single point, with a search for lower electronic states, in the DFT code (128 atoms): 160 s on 16 vCPUs (AMD EPYC)."]}